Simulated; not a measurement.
{"formula": "BaYScO4", "space_group": "Pnma", "property": "orbital make-up of the electronic states", "method": {"name": "r²SCAN, with Löwdin's projections of the states", "program": "our DFT code", "known_error": "In our tests on 61 crystals, our DFT code and VASP agreed within 0.05 eV on a centre and 1 point on a share nine times in ten, but another choice of orbitals often changes a share by 10 to 60% of itself, and typically moves a centre by 0.1 eV, or by 0.3 for an early metal's d and 0.7 for a metal's p."}, "notes": ["Our DFT code projects the states on free atoms' orbitals, made orthogonal by Löwdin's method, and our own script averages over energy, so counts and shares are approximate.", "A shell's centre is the mean energy of the middle 80% of its filled states, over all its element's atoms, and its marks are the means around their 10% and 90% points. Its count includes its share of the bonds, so a formally empty shell has one too.", "What a shell has below the lowest energy that is counted, as in the 2s bands of N, O and F, is left out, so its count can be short.", "Energies are from the valence-band top, and states are counted down to −12 eV, or −17 for Ba 5p. A shell may have gaps between its marks, so its centre is a mean and needn't be a level. Weight in a distant band can pull a mark far out, and the centre too.", "The shares of the highest filled and the lowest empty state are means over any states that are degenerate with them. Those within 0.3 eV can differ, since a flatter band nearby can outweigh that state.", "The rest of the states lies in shells that aren't named, such as most elements' outer s, or in no orbital, as between the atoms. Most metals' empty p shells aren't projected on, so their neighbours' counts and shares take in part of that weight.", "The empty d shell of Ba is projected on for the shares, and not for the counts.", "The d shells of Ba, Y and Sc are wide enough to take in part of the neighbours' states, so their weight in the filled states can be too high.", "These states are calculated without spin–orbit coupling, which would split Ba 5p.", "The remaining notes are on the crystal's structure and ground state.", "The gap in r²SCAN is typically 20 to 30% too narrow, by our tests."], "values": {"filled_shells": {"Ba 5p": {"electrons_per_atom": 5.9, "centre_eV": -10.84, "lower_mark_eV": -11.2, "upper_mark_eV": -9.9}, "Y 4d": {"electrons_per_atom": 1.2, "centre_eV": -2.22, "lower_mark_eV": -3.2, "upper_mark_eV": -1.0}, "Sc 3d": {"electrons_per_atom": 1.3, "centre_eV": -2.27, "lower_mark_eV": -3.2, "upper_mark_eV": -1.2}, "O 2p": {"electrons_per_atom": 5.1, "centre_eV": -1.64, "lower_mark_eV": -2.9, "upper_mark_eV": -0.5}}, "shares_within_0.3_eV_of_the_valence_band_top_percent": {"O 2p": 93, "Ba 5d": 2, "Y 4d": 1, "Sc 3d": 1, "the rest": 3}, "shares_within_0.3_eV_of_the_conduction_band_bottom_percent": {"Y 4d": 36, "Sc 3d": 30, "Ba 5d": 19, "O 2p": 9, "the rest": 5}, "shares_of_the_highest_filled_state_percent": {"O 2p": 95, "Y 4d": 1, "Sc 3d": 1, "Ba 5d": 1, "the rest": 3}, "shares_of_the_lowest_empty_state_percent": {"Y 4d": 37, "Sc 3d": 30, "Ba 5d": 20, "O 2p": 8, "the rest": 5}}, "structure": {"cell": {"a": 13.51, "b": 5.786, "c": 10.472}, "sites": [["Ba", "4c", 0.0897, 0.25, 0.1081], ["Ba", "4c", 0.2874, 0.25, 0.8314], ["Y", "4c", 0.0822, 0.25, 0.4822], ["Y", "4c", 0.3576, 0.25, 0.1869], ["Sc", "4c", 0.0312, 0.25, 0.7811], ["Sc", "4c", 0.3074, 0.25, 0.4758], ["O", "4c", 0.2054, 0.25, 0.3129], ["O", "4c", 0.4079, 0.25, 0.6239], ["O", "8d", 0.0094, 0.0046, 0.6362], ["O", "8d", 0.1142, 0.5008, 0.8665], ["O", "8d", 0.212, 0.0054, 0.554]], "relaxed_in": "r²SCAN", "starting_structure": "a guess, made by putting other elements into another crystal's structure, and relaxing or resizing it with learned potentials"}, "ground_state": {"method": "r²SCAN", "program": "our DFT code", "energy_above_hull_meV_per_atom": 0, "magnetic_order": "none"}, "notes_on_the_results": {"notes": ["The highest energy at which Ba 5p holds most of the states is −10.36 eV, and the next band begins 6.90 eV above that."]}, "run_times": {"this_property": ["Our DFT code, r²SCAN single point with density of states, 2 runs (56 atoms, 45 k-points, 240-point k-mesh for the density of states): 4.0 to 4.8 min each on 16 vCPUs (AMD EPYC).", "Of these, the runs added for the analysis of the shells (methods run: r²SCAN) used 64 vCPU-minutes.", "Of these, the runs added for the analysis of the band edges (methods run: r²SCAN) used 77 vCPU-minutes.", "A calculation may also rest on runs that weren't added for it."]}}